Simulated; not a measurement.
{"formula": "Li5NAt2", "space_group": "Immm", "property": "Bader charges", "method": {"name": "r²SCAN, with Bader's analysis of the density", "program": "our DFT code", "known_error": "In our tests on over 100 crystals, our DFT code's and VASP's mean charges of an element differed by 0.01 e in the median, and by about 0.3 e at most, in perchlorates, where our DFT code's match a calculation with all the electrons."}, "notes": ["A Bader charge is not an oxidation state: in a salt it's usually smaller, and in an alloy it also counts how the atoms share the space.", "Our own script averages the atoms' charges, and gives any maximum of the density on a bond between two like atoms of a non-metal or metalloid to those atoms.", "The values leave out spin–orbit coupling.", "The remaining notes are on the crystal's structure and ground state.", "Rough estimates, from structures that learned potentials relaxed, put some other structures of this formula higher, and DFT didn't calculate them.", "Nearly all the compounds of At from which the hull is built are copies of like elements' compounds, so a missing competing phase is likelier than usual.", "Spin–orbit coupling, left out unless a result names it, is strong in At. In our r²SCAN tests it raised four astatides' formation energies by 0.2 eV per At atom, lowered KAtF₄'s by as much, and narrowed the astatides' gaps by up to 0.9 eV.", "The gap in r²SCAN is typically 20 to 30% too narrow, by our tests."], "structure": {"cell": {"a": 4.15, "b": 6.633, "c": 12.688}, "sites": [["Li", "2a", 0, 0, 0], ["Li", "8l", 0, 0.3013, 0.3911], ["N", "2b", 0, 0.5, 0.5], ["At", "4j", 0.5, 0, 0.3306]], "relaxed_in": "r²SCAN", "starting_structure": "a guess, made by putting other elements into another crystal's structure, with its cell estimated from like compounds, by learned potentials and a fit to DFT's volumes"}, "values": {"mean_charges_e": {"Li": 0.88, "N": -2.51, "At": -0.93}, "mean_basin_volumes_Å3": {"Li": 4.1, "N": 37.3, "At": 58.4}}, "ground_state": {"method": "r²SCAN", "program": "our DFT code", "energy_above_hull_meV_per_atom": 0, "magnetic_order": "none"}, "run_times": {"this_property": ["Our DFT code, r²SCAN single point with Bader charges (8 atoms, 243 k-points): 20 s on 4 vCPUs (Intel Xeon)."]}}